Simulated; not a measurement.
{"film": "amorphous In₂O₃", "defect": "two H in an oxygen vacancy", "series": "Pairs of H in oxygen vacancies in amorphous In₂O₃, from site to site", "method": "Plane-wave PAW DFT in our DFT code, at the one k-point (¼, ¼, ¼) and at the film's own fixed lattice. r²SCAN found the structures, with the middle of a smooth cutoff at 330 eV in the searches and then at 540 eV. HSE06, DD-PBE0 and HISS are single points at those structures, at 510 eV. DD-PBE0 has 1/ε∞ = 0.243 of exact exchange, by the film's calculated ε∞, and HISS is a double range-separated hybrid. An even number of electrons was relaxed without spin, and then tested for a lower magnetic state in r²SCAN, but in the hybrids only at saddles with a narrow gap. \"HSE06, relaxed\" is no single point, but has each structure converged again in HSE06. At each charge DFT relaxed starting structures about the site, and for a full shell that stayed there a learned potential proposed more. The lowest form at the site was taken, which needn't be the lowest in the cell. Where hops were searched, it then settled, step by step, into any lower minimum that it reaches with its electrons kept, either over less than 0.2 eV or, if that minimum is no hop away, by a way no higher than its lowest hop. Values are for the settled form unless they say otherwise. At charge 0 only forms with both H on metals were searched, and others may lie lower. At +2, which was searched less widely, the pair is H₂, or one H on metal with a hydroxyl near it. A hop moves an O or H by over 1.5 Å to another site, or changes what an H is bonded to. It keeps any trapped electrons at every minimum and saddle on its way, and in r²SCAN has a barrier back of at least 0.15 eV. Its barrier is r²SCAN's highest saddle over the start, with no zero-point energy or correction for images. Where it has several, those within 0.1 eV of that one were tested too, and some lower ones, as where its prefactor is large. Its rate adds the waiting time over any of them that lengthens the wait by a quarter or more in some method. An untested one may still be the slowest. A rate is along that one way, and counts no time in any minimum but the start. A hop's end may fall further. A single hop may be undone, so these aren't the activation energies of diffusion. Climbing-image nudged elastic bands (NEBs) ran towards the likeliest neighbouring minima. A saddle was sought at each hump, and any that converged was relaxed down both sides, until saddles, or NEBs with no hump, joined the two ends, or a few rounds had run. The lowest hops found are given, with each sort of end in turn. Rates are from harmonic transition-state theory with quantum modes and no thermal expansion, times Skodje and Truhlar's tunnelling factor for a parabolic barrier. A prefactor is one saddle's rate divided by exp(−barrier/kT), so it includes the zero-point energy, which the barrier leaves out. Every method's rate has r²SCAN's prefactor, in which any other mode within 15 cm⁻¹ of zero counts as 15. The modes are the whole cell's, at the lower cutoff. Structures and charges are r²SCAN's. In, Ga and Zn count as bonded to O within 2.65, 2.35 and 2.5 Å, and to H within 2.45, 2.2 and 2.25. A bond to O is broken or made if it passes that by 0.15 Å on both sides. Coordinates are in Å from the O, the vacant site, the H or the middle of two H.", "film's_making": "The film is modelled by 7 cubic, periodic and stoichiometric cells of 180 atoms, with no surface and no hydrogen of their own. A learned potential cooled each from a melt, at 30 K/ps from 1,900 to 700 K, at no pressure. Most compositions were cooled more slowly, but those like this one then tend to crystallise. 5 more of this film's cells were dropped for beginning to crystallise. r²SCAN relaxed the cells to zero pressure, though a cube keeps a shear stress of about 1 GPa, and aged them: it put a vacancy (neutral, and +2) or a proton at each O, or a hydride beside each metal atom, relaxed, undid that and relaxed again, and kept any form that was over 0.04 eV lower with no O–O or metal–metal bond. A wider search can still find lower ones. A sputtered or ALD film isn't made so, and its structure may differ.", "known_errors": "At 34 sites r²SCAN's search was repeated with twice the effort and another seed. Of their 50 lowest barriers, 37 stayed within 0.05 eV. The rest moved by a median of 24%, and three several-fold, mostly as the defect began in another form. At the full cutoff and with opposite finite differences, 12 hops' r²SCAN prefactors moved by 0.08 of a decade (root mean square; 20%), but the harmonic approximation itself wasn't tested. Converged again in cells eight times as large, in r²SCAN at the lower cutoff, 61 barriers moved by 0.10 eV (root mean square; 12% of their mean), and most where the defect rearranges the film widely. Nine more had saddles whose filled level lay over r²SCAN's conduction edge or within 0.3 eV of it, and at least four of those ionised. Even with their electrons kept at the defect, the nine fell by 25% on average (17% in HSE06 at those structures), and two by over 75%. At the same structures, 31 r²SCAN barriers differed in VASP by 0.05 eV (root mean square; 6%). Against the RPA at the same structures, 36 barriers of defects with H were on average 12% lower in r²SCAN, and 7 to 8% in HSE06 and DD-PBE0, while HISS's scattered by 12%. For 24 of bare vacancies, the root mean square difference was 5% in HSE06 and DD-PBE0, 10% in r²SCAN and 14% in HISS.", "lab_check": "We found no measured barrier or rate that is known to be this defect's, so these values are unchecked. Models of films' anneals and transistors' drift that were built on like calculations have missed their tests against measurements.", "cell": {"atoms": "In72 O108", "side_Å": 13.46, "film's_density_g/cm³": 6.77}, "site": "cell 3, site 153 (In4), an O that was chosen at random, apart from its cell's others", "charges": [{"charge": "0", "start": {"vacant_O_site_in_the_perfect_film": {"its_metals_(and_how_many_O_each_has)": "In at 2.10 Å (6 O), In at 2.18 Å (5 O), In at 2.21 Å (6 O), In at 2.22 Å (6 O)", "Bader_charge_e": -1.28, "electron's_potential_energy_over_the_mean_at_O_eV": -0.24}, "hydrogen_is": "two H on metals", "hydrogen": [{"nearest_O_Å": 2.43, "its_metals": "In at 1.83 Å (5 O), In at 1.86 Å (4 O)", "other_H_Å": 2.09, "Bader_charge_e": -0.41}, {"nearest_O_Å": 2.42, "its_metals": "In at 1.78 Å (5 O), In at 2.16 Å (4 O)", "other_H_Å": 2.09, "Bader_charge_e": -0.42}]}, "search": "31 relaxations at neighbouring places, 17 NEBs and 13 saddles", "ionising": "It can give electrons to the conduction band, as it becomes H₂. In r²SCAN the lowest such way found has its top 0.39 eV over the start. That is only an upper bound, and has no rate, since the band lies well over its true edge at this k-point. That way is lower than any hop that was found at this charge, so in r²SCAN it would probably ionise first.", "hops": [{"hop": "H moves among the metals", "saddles_on_the_way": 3, "H_moves_Å": [3.44, 1.14], "film's_change": {"furthest_move": "O by 1.38 Å", "move_over_0.5_Å": "2 O", "bonds_broken": "2 In–O", "bonds_made": "3 In–O"}, "saddle": {"its_unstable_mode_moves_most": "O", "hydrogen": [{"nearest_O_Å": 2.373, "its_metals": "In at 1.85 Å (5 O), In at 2.05 Å (4 O)", "other_H_Å": 2.237, "Bader_charge_e": -0.45}, {"nearest_O_Å": 2.484, "its_metals": "In at 1.79 Å (5 O), In at 2.01 Å (5 O)", "other_H_Å": 2.237, "Bader_charge_e": -0.42}], "moving_O's_metals": "In at 2.10 Å (5 O), In at 2.11 Å (5 O), In at 2.14 Å (6 O)", "atoms_within_3.5_Å_of_the_moving_O_xyz": "O 0.00 0.00 0.00; In -0.72 -1.52 1.25; In 1.89 0.33 -0.87; In -1.89 0.74 -0.69; H 1.94 1.75 0.55; O -1.03 2.55 -0.10; O -2.51 -1.24 0.06; In -0.45 1.48 2.51; O 0.62 -2.86 0.46; O -0.24 -0.51 2.97; O 1.30 -1.17 -2.48; H 1.54 1.02 2.62; O -2.47 1.06 1.82; O -1.30 1.24 -2.71; O 3.05 -1.28 -0.17; O 1.41 1.64 -2.52; In 0.43 -2.93 -1.61", "imaginary_wavenumber_cm⁻¹": 54}, "end": {"hydrogen_is": "two H on metals", "hydrogen": [{"nearest_O_Å": 2.489, "its_metals": "In at 1.91 Å (5 O), In at 1.98 Å (5 O), In at 2.07 Å (4 O)", "other_H_Å": 3.81, "Bader_charge_e": -0.48}, {"nearest_O_Å": 2.597, "its_metals": "In at 1.82 Å (5 O), In at 2.20 Å (5 O)", "other_H_Å": 3.81, "Bader_charge_e": -0.42}]}, "end_over_the_start_eV": {"r²SCAN": -0.31, "HSE06": -0.21, "DD-PBE0": -0.22, "HISS": -0.13, "HSE06, relaxed": -0.24}, "barrier_eV": {"r²SCAN": 0.46, "HSE06": 0.51, "DD-PBE0": 0.51, "HISS": 0.58, "HSE06, relaxed": 0.53}, "barrier's_range_across_methods": {"eV": 0.12, "percent_of_their_mean": 23}, "zero-point_change_eV": -0.04, "other_saddles_that_slow_it": [{"over_r²SCAN's_highest_eV": {"r²SCAN": 0.0, "HSE06": -0.08, "DD-PBE0": -0.07, "HISS": -0.11}, "imaginary_wavenumber_cm⁻¹": 107, "zero-point_change_eV": -0.01, "prefactor_THz": {"100 °C": 4.3, "250 °C": 4.1, "400 °C": 4.0}}, {"over_r²SCAN's_highest_eV": {"r²SCAN": -0.07, "HSE06": -0.01, "DD-PBE0": -0.02, "HISS": 0.05}, "imaginary_wavenumber_cm⁻¹": 40, "zero-point_change_eV": -0.05, "prefactor_THz": {"100 °C": 17.0, "250 °C": 13.0, "400 °C": 12.0}}], "rates": {"100 °C": {"prefactor_THz": 12.0, "log10_of_the_rate_per_second": {"r²SCAN": 6.3, "HSE06": 5.9, "DD-PBE0": 6.0, "HISS": 4.7, "HSE06, relaxed": 5.7}, "range_in_decades": 1.7, "H's_rate_over_D's": 1.2}, "250 °C": {"prefactor_THz": 10.0, "log10_of_the_rate_per_second": {"r²SCAN": 8.1, "HSE06": 7.8, "DD-PBE0": 7.8, "HISS": 6.9, "HSE06, relaxed": 7.6}, "range_in_decades": 1.1, "H's_rate_over_D's": 1.1}, "400 °C": {"prefactor_THz": 9.4, "log10_of_the_rate_per_second": {"r²SCAN": 9.0, "HSE06": 8.8, "DD-PBE0": 8.8, "HISS": 8.2, "HSE06, relaxed": 8.7}, "range_in_decades": 0.8, "H's_rate_over_D's": 1.1}}, "notes": ["Its rates, and H's over D's (in r²SCAN), count the other saddles given too, while the barrier and the prefactor beside them are those of r²SCAN's highest alone. A height over it is from single points at both saddles, as the search left them, with spin tested only at a narrow gap. Relaxed HSE06 takes HSE06's."]}, {"hop": "H moves among the metals", "saddles_on_the_way": 1, "H_moves_Å": [2.85, 0.92], "film's_change": {"furthest_move": "O by 1.02 Å", "move_over_0.5_Å": "5 O and 1 In", "bonds_broken": "5 In–O", "bonds_made": "5 In–O"}, "saddle": {"its_unstable_mode_moves_most": "H", "hydrogen": [{"nearest_O_Å": 1.891, "its_metals": "In at 1.69 Å (4 O)", "other_H_Å": 2.642, "Bader_charge_e": -0.28}, {"nearest_O_Å": 2.689, "its_metals": "In at 1.79 Å (5 O), In at 2.07 Å (4 O)", "other_H_Å": 2.642, "Bader_charge_e": -0.42}], "atoms_within_3.5_Å_of_the_moving_H_xyz": "H 0.00 0.00 0.00; In -0.09 0.28 -1.67; O 0.20 -0.45 1.83; In 0.86 -2.19 1.06; O -2.58 0.41 0.19; H -1.25 -1.43 -1.84; In -1.54 0.61 2.10; O 2.00 1.10 -1.53; O -0.35 2.61 -1.54; O 0.00 2.22 2.16; In 0.06 3.20 0.34; O 2.17 -2.31 -0.67; In 1.55 0.84 2.76; O 1.12 -1.03 -3.06", "imaginary_wavenumber_cm⁻¹": 181}, "end": {"hydrogen_is": "two H on metals", "hydrogen": [{"nearest_O_Å": 2.279, "its_metals": "In at 1.85 Å (3 O), In at 1.89 Å (4 O)", "other_H_Å": 3.036, "Bader_charge_e": -0.42}, {"nearest_O_Å": 2.634, "its_metals": "In at 1.83 Å (3 O), In at 2.07 Å (5 O)", "other_H_Å": 3.036, "Bader_charge_e": -0.41}]}, "end_over_the_start_eV": {"r²SCAN": 0.08, "HSE06": 0.11, "DD-PBE0": 0.1, "HISS": 0.08, "HSE06, relaxed": 0.11}, "barrier_eV": {"r²SCAN": 0.57, "HSE06": 0.48, "DD-PBE0": 0.49, "HISS": 0.39, "HSE06, relaxed": 0.48}, "barrier's_range_across_methods": {"eV": 0.18, "percent_of_their_mean": 37}, "zero-point_change_eV": -0.01, "rates": {"100 °C": {"prefactor_THz": 2.9, "log10_of_the_rate_per_second": {"HSE06": 6.0, "DD-PBE0": 5.9, "HISS": 7.2, "HSE06, relaxed": 6.0}, "range_in_decades": 1.3, "H's_rate_over_D's": 1.4}, "250 °C": {"prefactor_THz": 3.0, "log10_of_the_rate_per_second": {"HSE06": 7.8, "DD-PBE0": 7.8, "HISS": 8.7, "HSE06, relaxed": 7.9}, "range_in_decades": 0.9, "H's_rate_over_D's": 1.3}, "400 °C": {"prefactor_THz": 3.0, "log10_of_the_rate_per_second": {"HSE06": 8.9, "DD-PBE0": 8.8, "HISS": 9.6, "HSE06, relaxed": 8.9}, "range_in_decades": 0.7, "H's_rate_over_D's": 1.3}}, "notes": ["At the saddle, in r²SCAN, the highest filled level lies over the conduction edge or within 0.3 eV of it, so in a larger cell the band may take its electrons."]}]}], "note_on_the_runs": "A run of rough relaxations has up to four, with the time of all and the steps of the longest.", "run_times": ["rough r²SCAN relaxations of a search, in our DFT code, 8 runs (181 atoms): 455 to 983 s each on 8 vCPUs (AMD EPYC, Intel Xeon).", "rough r²SCAN bands, with their saddles and descents, in our DFT code, 17 runs (181 atoms): 209 to 3,072 s each on 8 vCPUs (AMD EPYC, Intel Xeon).", "r²SCAN saddle search and single point, in our DFT code, 3 runs (181 atoms): 388 to 900 s each on 8 vCPUs (AMD EPYC).", "single points in HSE06, DD-PBE0, HISS, with the search for lower states, in our DFT code, 4 runs (181 atoms): 42 to 132 s each on one H200.", "HSE06 saddle search and single point, in our DFT code, 2 runs (181 atoms): 40 to 47 s each on one H200.", "r²SCAN relaxation and single point, in our DFT code, 2 runs (181 atoms): 362 to 432 s each on 8 vCPUs (AMD EPYC).", "HSE06 relaxation and single point, in our DFT code, 2 runs (181 atoms): 21 to 28 s each on one H200.", "the whole cell's rough r²SCAN force constants, by finite differences, in our DFT code, 3 runs (181 atoms): 220 to 275 s each on one H200.", "the whole cell's rough r²SCAN force constants, by finite differences, in our DFT code, 2 runs (181 atoms): 234 to 241 s each on one H100.", "single points in r²SCAN, HSE06, DD-PBE0, HISS, with the search for lower states, in our DFT code, 3 runs (181 atoms): 45 to 65 s each on one H100."]}